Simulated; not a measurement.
{"series": "Wet etching by H₃O⁺ (hydrolysis), with 3 further water molecules: M(OH)F(H₂O)–NHM(OH)₂(H₂O)", "what_changes": "the element M", "about": "These values are gathered from the members' own records, and the series may have further members that aren't given here. A pair of members is compared in the methods that have both. The methods disagree on it if two put it in opposite orders, each by more than any stated margin, and it's otherwise too close to tell if one is within that margin. Signs are counted likewise. A percentage is null where the mean size is within the margin. Agreement between methods doesn't show that they're right.", "quantities": [{"quantity": "the free-energy barrier at 25 °C, in kJ/mol, as the largest rise from the separate reactants, their complex or an intermediate", "methods_and_checks": ["Each cluster is a free molecule, whose name gives the bond that breaks after a dash, or as atoms 1 and 2 of its SMILES, and one step's rate isn't a film's etch rate. The functionals' values are def2-TZVPD single points by PySCF 2.15.1, in SMD water unless another continuum is named, on B3LYP-D4's structures, which a learned potential proposed, and with B3LYP-D4's vibrations. Any CCSD(T) is Psi4 1.11's DLPNO, with MP2's correction to the basis limit and ωB97M-V's solvation. The separate reactants are the cluster alone, and the etchant with its waters, each at 1 mol/L but for water, which is pure. Every method's barrier is along the path whose top is the lowest found by ωB97M-V, though it may start from a minimum beside that path, and every method's highest free energy is on that same path, which needn't be the lowest by the other methods. These calculations missed their check against measurements. ωB97M-V's barriers are 13 kJ/mol (17%) off on average for molecules in water, and order 49 of 53 clearly different pairs rightly, but its differences are about as far off as the measured ones are large. Against films' etch rates it's 27 kJ/mol (30%) off for Si, Ge and their compounds, and 44 (54%) too low for metals' oxides. It orders only 24 of 35 clear pairs of films rightly, and wrongly makes nitride faster than silica in dilute HF, and Ge slower than Si in H₂O₂.", "A metal starts with at most four neighbours here, fewer than it has in many solids, and so may react far more easily than its film. Its levels include its uptake of water, which is taken to be fast, so they aren't like for like with a nonmetal's. It can take up only the case's own few waters, which it shares with any second metal, so it may still have too few.", "Water's own path also runs in such a bath, so a barrier above water's doesn't mean that this etchant slows the step."], "members": [{"member": "Al(OH)F(H₂O)–NHAl(OH)₂(H₂O)", "note": "Hydrolysis. The cluster's form has NH₂(Al)(Al) and OH(Al) in place of the named form's NH(Al)(Al) and OH₂(Al), since none was found that is clearly lower by ωB97M-V.", "ωB97M-V": 73.5, "PBE0-D3(BJ)": 65.9, "r²SCAN-D4": 66.2, "LC-ωPBE-D3(BJ)": 74.5, "ωB97M-V in C-PCM": 80.9}, {"member": "Ga(OH)F(H₂O)–NHGa(OH)₂(H₂O)", "note": "Hydrolysis. The cluster's form has NH₂(Ga)(Ga) and OH(Ga) in place of the named form's NH(Ga)(Ga) and OH₂(Ga), since none was found that is clearly lower by ωB97M-V.", "ωB97M-V": 71.9, "PBE0-D3(BJ)": 61.0, "r²SCAN-D4": 73.3, "LC-ωPBE-D3(BJ)": 67.8, "ωB97M-V in C-PCM": 64.2}, {"member": "In(OH)F(H₂O)–NHIn(OH)₂(H₂O)", "note": "Hydrolysis. The cluster's form has NH₂(In)(In) and OH(In) in place of the named form's NH(In)(In) and OH₂(In), since none was found that is clearly lower by ωB97M-V.", "ωB97M-V": 79.6, "PBE0-D3(BJ)": 72.0, "r²SCAN-D4": 73.5, "LC-ωPBE-D3(BJ)": 78.9, "ωB97M-V in C-PCM": 87.7}, {"member": "Sc(OH)F(H₂O)–NHSc(OH)₂(H₂O)", "note": "Hydrolysis. The cluster's form has NH₂(Sc)(Sc) and OH(Sc) in place of the named form's NH(Sc)(Sc) and OH₂(Sc), since none was found that is clearly lower by ωB97M-V.", "ωB97M-V": 57.7, "PBE0-D3(BJ)": 50.2, "r²SCAN-D4": 49.8, "LC-ωPBE-D3(BJ)": 55.1, "ωB97M-V in C-PCM": 59.6}], "agreement": {"margin": 4.0, "all methods": {"on_each_member's_sign": {"agree": 4, "disagree": 0}, "on_each_pair's_order": {"agree": 4, "disagree": 1, "too_close_to_tell": 1}}, "PBE0-D3(BJ) against ωB97M-V": {"on_each_member's_sign": {"agree": 4, "disagree": 0}, "on_each_pair's_order": {"agree": 5, "disagree": 0, "too_close_to_tell": 1}, "mean_difference": -8.4, "mean_absolute_difference_as_percent_of_the_mean_size": 11.9, "mean_absolute_difference_in_changes_between_members_as_percent_of_their_mean_size": 15.2}, "r²SCAN-D4 against ωB97M-V": {"on_each_member's_sign": {"agree": 4, "disagree": 0}, "on_each_pair's_order": {"agree": 4, "disagree": 0, "too_close_to_tell": 2}, "mean_difference": -4.98, "mean_absolute_difference_as_percent_of_the_mean_size": 8.0, "mean_absolute_difference_in_changes_between_members_as_percent_of_their_mean_size": 43.2}, "LC-ωPBE-D3(BJ) against ωB97M-V": {"on_each_member's_sign": {"agree": 4, "disagree": 0}, "on_each_pair's_order": {"agree": 5, "disagree": 0, "too_close_to_tell": 1}, "mean_difference": -1.6, "mean_absolute_difference_as_percent_of_the_mean_size": 3.0, "mean_absolute_difference_in_changes_between_members_as_percent_of_their_mean_size": 25.6}, "ωB97M-V in C-PCM against ωB97M-V": {"on_each_member's_sign": {"agree": 4, "disagree": 0}, "on_each_pair's_order": {"agree": 5, "disagree": 0, "too_close_to_tell": 1}, "mean_difference": 2.43, "mean_absolute_difference_as_percent_of_the_mean_size": 8.9, "mean_absolute_difference_in_changes_between_members_as_percent_of_their_mean_size": 78.6}}}, {"quantity": "the path's highest free energy above the separate reactants at 25 °C, in kJ/mol", "methods_and_checks": ["Each cluster is a free molecule, whose name gives the bond that breaks after a dash, or as atoms 1 and 2 of its SMILES, and one step's rate isn't a film's etch rate. The functionals' values are def2-TZVPD single points by PySCF 2.15.1, in SMD water unless another continuum is named, on B3LYP-D4's structures, which a learned potential proposed, and with B3LYP-D4's vibrations. Any CCSD(T) is Psi4 1.11's DLPNO, with MP2's correction to the basis limit and ωB97M-V's solvation. The separate reactants are the cluster alone, and the etchant with its waters, each at 1 mol/L but for water, which is pure. Every method's barrier is along the path whose top is the lowest found by ωB97M-V, though it may start from a minimum beside that path, and every method's highest free energy is on that same path, which needn't be the lowest by the other methods. These calculations missed their check against measurements. ωB97M-V's barriers are 13 kJ/mol (17%) off on average for molecules in water, and order 49 of 53 clearly different pairs rightly, but its differences are about as far off as the measured ones are large. Against films' etch rates it's 27 kJ/mol (30%) off for Si, Ge and their compounds, and 44 (54%) too low for metals' oxides. It orders only 24 of 35 clear pairs of films rightly, and wrongly makes nitride faster than silica in dilute HF, and Ge slower than Si in H₂O₂.", "A metal starts with at most four neighbours here, fewer than it has in many solids, and so may react far more easily than its film. Its levels include its uptake of water, which is taken to be fast, so they aren't like for like with a nonmetal's. It can take up only the case's own few waters, which it shares with any second metal, so it may still have too few.", "Water's own path also runs in such a bath, so a barrier above water's doesn't mean that this etchant slows the step."], "members": [{"member": "Al(OH)F(H₂O)–NHAl(OH)₂(H₂O)", "ωB97M-V": 30.9, "PBE0-D3(BJ)": 34.1, "r²SCAN-D4": 23.3, "LC-ωPBE-D3(BJ)": 38.5, "ωB97M-V in C-PCM": 24.7}, {"member": "Ga(OH)F(H₂O)–NHGa(OH)₂(H₂O)", "ωB97M-V": 46.7, "PBE0-D3(BJ)": 47.4, "r²SCAN-D4": 43.2, "LC-ωPBE-D3(BJ)": 55.6, "ωB97M-V in C-PCM": 32.5}, {"member": "In(OH)F(H₂O)–NHIn(OH)₂(H₂O)", "ωB97M-V": 2.7, "PBE0-D3(BJ)": 11.6, "r²SCAN-D4": -9.9, "LC-ωPBE-D3(BJ)": 15.1, "ωB97M-V in C-PCM": -12.1}, {"member": "Sc(OH)F(H₂O)–NHSc(OH)₂(H₂O)", "ωB97M-V": -75.5, "PBE0-D3(BJ)": -53.4, "r²SCAN-D4": -70.3, "LC-ωPBE-D3(BJ)": -64.0, "ωB97M-V in C-PCM": -101.4}], "agreement": {"margin": 4.0, "all methods": {"on_each_member's_sign": {"agree": 3, "disagree": 1}, "on_each_pair's_order": {"agree": 6, "disagree": 0}}, "PBE0-D3(BJ) against ωB97M-V": {"on_each_member's_sign": {"agree": 3, "disagree": 0, "too_close_to_tell": 1}, "on_each_pair's_order": {"agree": 6, "disagree": 0}, "mean_difference": 8.72, "mean_absolute_difference_as_percent_of_the_mean_size": 22.4, "mean_absolute_difference_in_changes_between_members_as_percent_of_their_mean_size": 17.7}, "r²SCAN-D4 against ωB97M-V": {"on_each_member's_sign": {"agree": 3, "disagree": 0, "too_close_to_tell": 1}, "on_each_pair's_order": {"agree": 6, "disagree": 0}, "mean_difference": -4.62, "mean_absolute_difference_as_percent_of_the_mean_size": 18.5, "mean_absolute_difference_in_changes_between_members_as_percent_of_their_mean_size": 14.6}, "LC-ωPBE-D3(BJ) against ωB97M-V": {"on_each_member's_sign": {"agree": 3, "disagree": 0, "too_close_to_tell": 1}, "on_each_pair's_order": {"agree": 6, "disagree": 0}, "mean_difference": 10.1, "mean_absolute_difference_as_percent_of_the_mean_size": 25.9, "mean_absolute_difference_in_changes_between_members_as_percent_of_their_mean_size": 4.3}, "ωB97M-V in C-PCM against ωB97M-V": {"on_each_member's_sign": {"agree": 3, "disagree": 0, "too_close_to_tell": 1}, "on_each_pair's_order": {"agree": 6, "disagree": 0}, "mean_difference": -15.3, "mean_absolute_difference_as_percent_of_the_mean_size": 39.2, "mean_absolute_difference_in_changes_between_members_as_percent_of_their_mean_size": 15.1}}}]}